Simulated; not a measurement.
{"property": "nucleation of a metal on a surface: a small cluster, flat against heaped", "metal": "Nb", "atoms": 5, "substrate": "a free monolayer of MoS₂, with one top S in 16 missing", "series": ["Nb clusters on a free monolayer of MoS₂, with one top S in 16 missing, by the number of atoms", "Clusters of 5 atoms on a free monolayer of MoS₂, with one top S in 16 missing, by the metal", "Clusters of 5 Nb atoms, by the substrate"], "slab": "The sheet has the bulk crystal's lattice, and one atom is held so that it can't drift. Its cell has 47 atoms.", "method": "Plane-wave PAW DFT, with a dipole correction, a 2×2 k-mesh and 0.03 eV of Gaussian smearing, from which the energies are extrapolated to none. r²SCAN+rVV10 (cutoff 450 eV) chose the structures. PBEsol (420 eV) and rev-vdW-DF2 (420 eV) relaxed those again wherever they give a value, with no wider search. All are on r²SCAN+rVV10's lattice. In the DFT code each final energy had a search for lower electronic states with collinear spins, which doesn't try every magnetic order. There is no spin–orbit, zero-point or thermal term, and no vibrations were calculated. The free atom is in each method's lowest state, which needn't be the real atom's.", "search": "The learned potentials PET-MAD-S v1.6.0 and PET-OMat-S v1.0.0 (with D3) and a third one relaxed 470 random, grown and altered starts, and any that split or came within 4.3 Å of its periodic image was dropped. r²SCAN+rVV10 at 450 eV on a 1×1 k-mesh shifted off Γ began to relax 25 of their low structures, and went on with 6, of which 4 had the full settings. A potential also chose some of the relaxations' steps, but every structure here ends on DFT's own forces (at most 0.06 eV/Å, or 0.08 in the other relaxed methods).", "definitions": "A cluster is heaped if an atom sits on top of others, or stands over 1.2 Å above one and clearly further from the slab, so an upright one counts. Any other is called flat, and can be tilted, puckered or even three-dimensional. Either may be a saddle. One under which a bond of the slab has parted counts apart, as reacted. Reactions, alloying and defects weren't searched for. But for their difference, the energies are of the lower of flat and heaped, and a positive binding is a gain.", "known_errors": "This method missed our own marks against measurements. In r²SCAN+rVV10, dimers' binding on metals had a median error of 47% (0.09 eV; always guessing the measured median gives 34%), too strong in 6 of 14, with the right sign in 10 of 11 changes over 0.1 eV. Lone atoms' binding, nearly all on metals, had a median error of 26% (0.53 eV; always guessing the measured median gives 15%), too strong in 21 of 26, with the right sign in 48 of 62 changes over 0.1 eV. Whether the flat cluster of six is the lower gave the observed wetting in 50 of 59 pairs, and wrongly said 'wets' in 9 and 'does not wet' in 0, while guessing that metals alone are wetted gets 50. No nitride, silica or passivated face was among these. A search of twice the effort from another seed, on 25 random pairs of this sort, ended over 0.1 eV lower for 8 of 129 structures and as much higher for 1 (by at most 1.2 eV, or 11% of that one's binding against free atoms). It found 6 forms that the first hadn't, and missed 3. With a denser mesh (and a metal one layer thicker) or a wider sheet, the binding per atom of 12 clusters of four against free atoms moved by at most 0.09 eV (2%). Heaped less flat moved by at most 0.11 eV (10% of its mean size), but for one case whose new search missed the lowest heap, by 2.0 eV.", "doubts": ["The lone adatom sits in the cell's one vacancy, so a binding against lone adatoms or smaller clusters sets one cluster on one vacancy against parts that each have their own. It's far weaker than the binding of an atom that arrives over the perfect sheet, and a negative value doesn't mean that the atoms repel.", "Some of these results are doubtful; see the notes after them."], "note": "Its flat form's atoms differ in height by 1.2 Å, so that form isn't a level layer.", "energies_eV": {"heaped less flat, for the whole cluster (positive if flat is lower)": {"r²SCAN+rVV10": -0.59, "PBEsol": -0.44, "rev-vdW-DF2": -0.8}, "binding per atom, against lone adatoms": {"r²SCAN+rVV10": -0.67, "PBEsol": -0.37, "rev-vdW-DF2": -0.4}, "binding of the last atom, against a lone adatom": {"r²SCAN+rVV10": -0.83, "PBEsol": -0.61, "rev-vdW-DF2": -0.34}, "energy per atom over the bulk metal": {"r²SCAN+rVV10": 1.89, "PBEsol": 1.89, "rev-vdW-DF2": 1.84}, "binding per atom, against free atoms": {"r²SCAN+rVV10": 4.87, "PBEsol": 5.82, "rev-vdW-DF2": 5.5}, "binding against two clusters, of 3 and 2 atoms": {"r²SCAN+rVV10": 0.06, "PBEsol": 0.05, "rev-vdW-DF2": 0.2}}, "agreement_on_the_sign": {"heaped less flat, for the whole cluster (positive if flat is lower)": "all 3 methods agree", "binding per atom, against lone adatoms": "all 3 methods agree"}, "reacted_over_the_lowest_intact_in_r²SCAN+rVV10_eV": -2.23, "structures_in_r²SCAN+rVV10": {"surface_cell_ang": [[12.69, 0.0], [-6.35, 10.99]], "flat": {"shape": "three-dimensional", "raised_atoms": 0, "distances_between_neighbours_ang": [2.46, 2.55, 2.66, 2.73, 2.73, 2.82, 2.97], "each_atom's_nearest_in_the_slab_ang": ["S 2.36, S 2.55", "S 2.29, S 2.44, S 2.51", "S 2.33, S 2.46, S 2.63", "S 2.40", "S 2.61, Mo 2.68, S 2.68, Mo 2.96"], "heights_over_the_clean_slab's_highest_atom_but_H_ang": [1.57, 1.47, 1.53, 1.66, 0.47], "largest_move_of_a_slab_atom_but_H_ang": 0.28, "bader_charge_e": 3.05, "atoms'_Hirshfeld_moments_muB": [0.2, 1.7, 0.4, 0.0, -0.2], "moment_of_the_cell_muB": 3.0, "highest_filled_and_lowest_empty_level_on_the_mesh_from_the_vacuum_eV": [-4.0, -3.59], "binding_within_the_cluster_lifted_off_and_frozen_eV": 12.96, "binding_of_that_frozen_cluster_to_the_slab_eV": 10.8, "distance_to_its_periodic_image_ang": 7.6, "atoms_from_its_middle_ang": ["Nb -0.83 -0.67 0.23", "Nb -2.28 1.92 0.13", "Nb 0.53 1.70 0.19", "Nb 1.89 -0.58 0.32", "Nb 0.70 -2.38 -0.87"], "nearest_slab_atoms_ang": ["S -0.94 0.97 -1.46", "S 2.32 1.07 -1.36", "S -2.53 3.84 -1.36", "S -4.10 0.98 -1.32", "S -2.43 -1.81 -1.39", "S 2.19 -4.43 -1.50", "S 0.67 3.80 -1.39", "Mo 0.66 -3.66 -3.22", "S -0.88 -4.44 -1.51", "S 3.78 -1.76 -1.35", "Mo 2.21 -0.87 -2.92", "Mo -0.87 -0.90 -2.97", "Mo -2.54 1.94 -2.99", "Mo 0.67 1.96 -2.99"]}, "heaped": {"shape": "three-dimensional", "raised_atoms": 1, "distances_between_neighbours_ang": [2.32, 2.47, 2.51, 2.57, 2.61, 2.71, 2.72, 2.89, 2.89], "each_atom's_nearest_in_the_slab_ang": ["S 2.69", "S 2.55, Mo 2.64, S 2.68, Mo 2.91", "S 2.50, S 2.58", "S 4.38", "S 2.53, S 2.59"], "heights_over_the_clean_slab's_highest_atom_but_H_ang": [2.23, 0.37, 1.58, 3.25, 1.74], "largest_move_of_a_slab_atom_but_H_ang": 0.35, "bader_charge_e": 2.04, "atoms'_Hirshfeld_moments_muB": [-0.4, 0.0, 0.5, 0.0, 0.8], "moment_of_the_cell_muB": 1.0, "highest_filled_and_lowest_empty_level_on_the_mesh_from_the_vacuum_eV": [-4.05, -3.59], "binding_within_the_cluster_lifted_off_and_frozen_eV": 16.39, "binding_of_that_frozen_cluster_to_the_slab_eV": 7.95, "distance_to_its_periodic_image_ang": 9.1, "atoms_from_its_middle_ang": ["Nb -0.44 1.88 0.40", "Nb -0.72 -0.07 -1.47", "Nb 1.53 0.46 -0.25", "Nb -0.50 -0.21 1.42", "Nb 0.13 -2.06 -0.09"], "nearest_slab_atoms_ang": ["S 3.22 -0.27 -1.94", "S 1.65 -2.97 -1.90", "S -3.19 -0.21 -2.05", "S 1.58 2.47 -1.87", "S -1.54 -2.90 -1.88", "Mo -1.73 0.70 -3.78", "S -1.56 2.42 -1.98", "Mo 0.02 -2.04 -3.47", "Mo 1.53 0.65 -3.45"]}, "reacted": {"shape": "planar", "distances_between_neighbours_ang": [2.47, 2.71, 3.09, 3.19, 3.19, 3.38], "each_atom's_nearest_in_the_slab_ang": ["S 2.50, S 2.65, S 2.71, Mo 2.78", "S 2.47, S 2.55, Mo 2.63, Mo 2.70", "S 2.35, S 2.56, Mo 2.57, Mo 2.64, S 2.66", "S 2.30, S 2.31, S 2.58", "S 2.44, S 2.44, S 2.51"], "heights_over_the_clean_slab's_highest_atom_but_H_ang": [0.71, 0.45, 0.36, 1.49, 1.67], "slab_bonds_parted": {"Mo–S": 5}, "largest_move_of_a_slab_atom_but_H_ang": 2.87, "bader_charge_e": 4.96, "atoms'_Hirshfeld_moments_muB": [0.0, 0.0, 0.0, 0.8, -0.1], "moment_of_the_cell_muB": 1.0, "highest_filled_and_lowest_empty_level_on_the_mesh_from_the_vacuum_eV": [-4.25, -3.99], "distance_to_its_periodic_image_ang": 4.5, "atoms_from_its_middle_ang": ["Nb 1.44 0.13 -0.23", "Nb 2.20 3.12 -0.49", "Nb -1.82 -4.01 -0.57", "Nb -1.51 -0.83 0.55", "Nb -0.31 1.59 0.73"], "nearest_slab_atoms_ang": ["S -0.12 -1.98 -0.89", "S -2.05 0.92 -0.84", "S -2.56 -6.11 0.15", "S 1.97 1.78 1.58", "S -0.28 3.51 -0.87", "S -3.38 -2.00 -0.78", "Mo -0.38 -3.83 -2.70", "Mo 2.76 1.62 -2.58", "Mo -3.50 -3.81 -2.60", "S 2.82 -1.96 -1.05", "Mo 1.22 4.43 -2.63", "Mo 1.25 -1.10 -2.71", "S 4.28 0.76 -0.94", "S 1.10 -4.75 -1.01", "Mo -1.84 -1.03 -2.48", "Mo 4.33 4.42 -2.40", "Mo -0.32 1.60 -2.42", "S 1.26 6.25 -1.07"]}}, "lone_adatom": {"binding_against_the_free_atom_eV": {"r²SCAN+rVV10": 5.54, "PBEsol": 6.18, "rev-vdW-DF2": 5.9}, "in_r²SCAN+rVV10": {"each_atom's_nearest_in_the_slab_ang": ["Mo 2.62, Mo 2.62, S 2.68, S 2.68, Mo 2.91"], "heights_over_the_clean_slab's_highest_atom_but_H_ang": [0.27], "largest_move_of_a_slab_atom_but_H_ang": 0.15, "bader_charge_e": 0.95, "atoms'_Hirshfeld_moments_muB": [0.9], "moment_of_the_cell_muB": 1.0, "highest_filled_and_lowest_empty_level_on_the_mesh_from_the_vacuum_eV": [-4.72, -3.99]}}, "free_atom's_unpaired_electrons": {"r²SCAN+rVV10": 5.0, "PBEsol": 5.0, "rev-vdW-DF2": 5.0, "HSE06+D3(BJ)": 5.0}, "bulk_metal_cohesive_energy_eV": {"r²SCAN+rVV10": 6.76, "PBEsol": 7.7, "rev-vdW-DF2": 7.34}, "clean_slab_in_r²SCAN+rVV10": {"band_edges_from_the_vacuum_on_a_3x3_mesh_through_Gamma_eV": [-6.02, -4.85]}, "other_runs": "Those of the lone adatom, the clean slab and the other references are in this pair's record of two atoms, and each smaller cluster's in its own.", "notes_on_the_results": {"doubts": ["With 2, 3, 4 and 5 Nb a reacted structure lies lower in r²SCAN+rVV10, so the intact ones that the energies use are only metastable.", "The program questioned the state or energy of the free atom in PBEsol (fractionally_occupied_shell) and the free atom in rev-vdW-DF2 (fractionally_occupied_shell)."]}, "run_times": ["relaxations with a learned potential, and not DFT, 5 runs (52 atoms): 1 to 37 s each on one shared H100.", "search for a cluster's structures on the learned potential PET-MAD-S v1.6.0 (52 atoms): 247 s on 8 vCPUs (AMD EPYC).", "search for a cluster's structures on the learned potential PET-OMat-S v1.0.0 (52 atoms): 199 s on 8 vCPUs (Intel Xeon).", "r²SCAN+rVV10 points of a first look at a cluster, in the DFT code, 14 runs (52 atoms): 13 to 19 s each on one H100.", "r²SCAN+rVV10 points of a first look at a cluster (first steps chosen on PET-MAD-S v1.6.0, corrected to them), in the DFT code, 5 runs (52 atoms): 23 to 29 s each on one H100.", "r²SCAN+rVV10 points of a first look at a cluster (first steps chosen on PET-OMat-S v1.0.0, corrected to them), in the DFT code, 6 runs (52 atoms): 20 to 28 s each on one H100.", "r²SCAN+rVV10 points that relax a cluster (first steps chosen on PET-OMat-S v1.0.0, corrected to them), in the DFT code (52 atoms): 19 s on one H100.", "r²SCAN+rVV10 points that relax a cluster, in the DFT code, 3 runs (52 atoms): 16 to 28 s each on one H100.", "r²SCAN+rVV10 points that relax a cluster (first steps chosen on PET-MAD-S v1.6.0, corrected to them), in the DFT code, 2 runs (52 atoms): 18 to 25 s each on one H100.", "r²SCAN+rVV10 points that relax a cluster, with the search for lower states (first steps chosen on PET-OMat-S v1.0.0, corrected to them), in the DFT code (52 atoms): 30 s on one H100.", "r²SCAN+rVV10 points that relax a cluster, with the search for lower states, in the DFT code, 2 runs (52 atoms): 41 s each on one H100.", "r²SCAN+rVV10 points that relax a cluster, with the search for lower states (first steps chosen on PET-MAD-S v1.6.0, corrected to them), in the DFT code (52 atoms): 42 s on one H100.", "PBEsol points that relax a cluster, with the search for lower states (first steps chosen on PET-OMat-S v1.0.0, corrected to them), in the DFT code (52 atoms): 25 s on one H100.", "rev-vdW-DF2 points that relax a cluster, with the search for lower states (first steps chosen on PET-OMat-S v1.0.0, corrected to them), in the DFT code (52 atoms): 26 s on one H100.", "r²SCAN+rVV10 single points of a cluster lifted off its slab, with the search for lower states, in the DFT code, 2 runs (5 atoms): 14 to 19 s each on one H100.", "PBEsol points that relax a cluster, with the search for lower states (first steps chosen on PET-MAD-S v1.6.0, corrected to them), in the DFT code (52 atoms): 28 s on one H100.", "rev-vdW-DF2 points that relax a cluster, with the search for lower states (first steps chosen on PET-MAD-S v1.6.0, corrected to them), in the DFT code (52 atoms): 31 s on one H100."]}